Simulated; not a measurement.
{"material": "Fm-3m MgO(100) on I-42d CuAlS₂(110)", "family": "junctions of semiconductors and insulators", "design": {"substrate": "CuAlS2", "film": "MgO", "fit": 1}, "method": "One abrupt interface between two stoichiometric slabs in vacuum, at 0 K, with the film strained to the substrate. Indices are on the axes of each space group's standard setting. Each crystal was relaxed beforehand in r²SCAN+rVV10 in VASP. The learned potential PET-MAD ranked its faces and endings, and with D3 chose the arrangement, and but for magnetic metals and some other magnets set the film's thinning and inner displacements and each slab's far face, which DFT holds as they are. r²SCAN+rVV10 in our DFT code (PAW, 480 eV, dipole correction) relaxed up to 6 Å on each side of the interface, and the same atoms of each slab alone, for up to three pairs of endings. The values are those of the pair with the highest work of separation less the cost of its two cuts, which is the potential's less what the bare slabs gain in DFT. Band edges are those of the unstrained bulk crystals in HSE06, plus any spin–orbit shift from r²SCAN in VASP, lined up by the atoms' potentials in each slab's middle, and followed to the interface along any field there.", "check_against_measurements": {"summary": "The valence offsets were compared with published measurements on 103 pairs, whatever face was measured, and the conduction offsets on 40, many of them derived from measured gaps. They were 0.91 and 0.93 eV off (root mean square). Half of the valence offsets were within 0.38 eV, but 19 missed by over 1 eV, and the worst by 3.9 eV. Sorted afterwards, those with a face that is said to be made neutral by a partly filled plane, or with a warning of a field, did no better than predicting no change, and those with a gap of over 6 eV were about 1.2 eV off. The work and the dipole are unchecked. About a fifth of the library was added after this comparison: most of its magnets, ordered alloys and semimetals, every crystal of over 24 atoms, and those with Pr, Nd or a noble gas.", "properties": {"valence offset": {"bar": "missed, with a mean error in a change of 0.92 eV, against a bar of 0.35 and 1.76 for predicting no change", "least_change_taken_as_resolved": "0.95 eV"}, "conduction offset": {"bar": "missed, with a mean error in a change of 0.70 eV, against a bar of 0.35 and 1.42 for predicting no change", "least_change_taken_as_resolved": "0.95 eV"}}}, "known_limit": "Our DFT code often warns that a k-mesh, which is shifted off Γ, lacks the crystal's symmetry. For 107 bulk crystals with that warning, the HSE06 gaps were within 0.1 eV of VASP's. Its effect on the slabs is untested.", "warnings": ["Nothing tests how far the two crystals would react in time, or whether this interface could be grown. Other faces, endings or oxygen contents can give very different values."], "substrate": {"formula": "CuAlS2", "space_group": "I-42d", "lattice_lengths_A": [5.277, 5.277, 10.446], "face": "(110)", "cells_in_the_ending": 1, "outer_planes_before_relaxing": "CuAlS₂, CuAlS₂ at 1.9 Å", "on_the_relaxed_bare_face": "each element's outermost atom lies at a depth of 0.0 Å for S, 0.9 Å for Cu and 0.9 Å for Al", "hse06_gap_eV": 3.14, "r2scan_rvv10_gap_without_spin_orbit_coupling_eV": 2.24, "spin_orbit_coupling_included": true, "bare_ionisation_energy_eV": 6.41, "bare_electron_affinity_eV": 3.28}, "film": {"formula": "MgO", "space_group": "Fm-3m", "lattice_lengths_A": [4.185, 4.185, 4.185], "face": "(100)", "cells_in_the_ending": 1, "outer_planes_before_relaxing": "MgO, MgO at 2.1 Å", "on_the_relaxed_bare_face": "each element's outermost atom lies at a depth of 0.0 Å for O and 0.0 Å for Mg", "note": "The lattice lengths are the unstrained crystal's, and the bare levels the strained film's.", "hse06_gap_eV": 6.69, "r2scan_rvv10_gap_without_spin_orbit_coupling_eV": 5.78, "spin_orbit_coupling_included": false, "bare_ionisation_energy_eV": 6.27, "bare_electron_affinity_eV": -0.42}, "fit": "9 cells of MgO(100) on 2 of CuAlS₂(110), with [01-3] along [1-11], in 78.0 Å² and 242 atoms; the film is strained by +2.3% and −3.3% in the plane and +0.6% along its normal", "values": {"valence_offset_eV": -1.18, "conduction_offset_eV": 2.38, "work_of_separation_J_per_m2": 0.57, "shortest_distance_across_A": 1.79, "interface_dipole_eV": -1.32, "alignment": "straddling (type I), with the lower conduction edge in CuAlS₂ and the higher valence edge in CuAlS₂"}, "standard_errors": {}, "definitions": {"valence_offset_eV": "The film's valence edge less the substrate's.", "conduction_offset_eV": "The film's conduction edge less the substrate's.", "work_of_separation_J_per_m2": "The energy to part the interface into two relaxed slabs, with the film still strained.", "shortest_distance_across_A": "The shortest distance between an atom of the substrate and one of the film.", "interface_dipole_eV": "How far joining raises the film's levels against the substrate's, from where a common vacuum level puts them."}, "search": ["the learned potential PET-MAD, with D3's dispersion, relaxed 32 placings, and has a work of separation of 0.68 J/m² for this one", "CuAlS₂ ends, before relaxing and in one cell of its face, in CuAlS₂, CuAlS₂ at 1.9 Å", "MgO ends, before relaxing and in one cell of its face, in MgO, MgO at 2.1 Å"], "other_endings": [], "bonding": "shortest distance across 1.79 Å (O–Al, the film's atom first); contacts within 1.17 times their covalent radii and 0.7 Å of both atoms' shortest: O–Al 1.3 per nm² at 1.79 Å, Mg–S 2.6 per nm² at 2.63–2.76 Å", "structure": {"cell_A": [[6.419, 0.0, 0.0], [2.258, 12.145, 0.0], [0.0, 0.0, 50.4]], "symbols": "S Cu Al S S Cu Al S S Cu Al S S Cu Al S S Cu Al S S Cu Al S S Cu Al S S Cu Al S S Cu Al S S Cu Al S S Cu Al S S Cu Al S S Cu Al S S Cu Al S S Cu Al S S Cu Al S S Cu Al S S Cu Al S S Cu Al S S Cu Al S Mg O Mg O Mg O Mg O Mg O Mg O Mg O Mg O Mg O Mg O Mg O Mg O Mg O Mg O Mg O Mg O Mg O Mg O Mg O Mg O Mg O Mg O Mg O Mg O Mg O Mg O Mg O Mg O Mg O Mg O Mg O Mg O Mg O Mg O Mg O Mg O Mg O Mg O Mg O Mg O Mg O Mg O Mg O Mg O Mg O Mg O Mg O Mg O Mg O Mg O Mg O Mg O Mg O Mg O Mg O Mg O Mg O Mg O Mg O Mg O Mg O Mg O Mg O Mg O Mg O Mg O Mg O Mg O Mg O Mg O Mg O Mg O Mg O Mg O Mg O Mg O Mg O Mg O Mg O Mg O Mg O", "substrate_atoms": 80, "positions_from_the_learned_potential_A": [[5.42, 5.33, 6.82], [2.86, 0.17, 7.73], [5.09, 3.42, 7.74], [3.22, 2.35, 7.2], [6.46, 2.18, 9.0], [2.45, 11.91, 8.84], [2.13, 3.02, 9.03], [2.25, 5.28, 9.1], [3.21, 2.27, 10.89], [5.38, 3.02, 10.85], [3.23, 0.01, 10.89], [5.44, 5.32, 10.92], [2.21, 5.33, 12.74], [2.17, 3.04, 12.76], [6.42, 0.0, 12.76], [6.43, 2.26, 12.79], [5.39, 5.29, 14.61], [3.21, 0.0, 14.63], [5.38, 3.04, 14.63], [3.25, 2.3, 14.65], [6.46, 2.3, 16.47], [6.42, 0.0, 16.5], [2.17, 3.04, 16.5], [2.18, 5.29, 16.52], [3.22, 2.26, 18.34], [5.38, 3.04, 18.36], [3.21, 0.0, 18.36], [5.42, 5.33, 18.39], [2.27, 5.33, 20.17], [2.15, 3.05, 20.33], [2.26, 12.11, 20.22], [6.43, 2.24, 20.21], [5.49, 5.29, 21.98], [5.54, 11.92, 22.14], [5.31, 3.03, 22.0], [3.26, 2.14, 22.12], [6.43, 2.44, 23.86], [6.07, 0.24, 23.49], [1.82, 3.5, 23.09], [2.27, 5.35, 24.14], [3.34, 11.4, 6.82], [7.2, 6.25, 7.73], [3.01, 9.49, 7.74], [7.56, 8.42, 7.2], [4.37, 8.26, 9.0], [4.53, 5.83, 8.84], [6.47, 9.09, 9.03], [6.59, 11.36, 9.1], [7.55, 8.34, 10.89], [3.3, 9.09, 10.85], [1.15, 6.08, 10.89], [3.36, 11.4, 10.92], [6.54, 11.41, 12.74], [6.51, 9.11, 12.76], [4.34, 6.07, 12.76], [4.35, 8.33, 12.79], [3.31, 11.37, 14.61], [7.55, 6.07, 14.63], [3.3, 9.11, 14.63], [7.58, 8.37, 14.65], [4.37, 8.37, 16.47], [4.34, 6.07, 16.5], [6.51, 9.11, 16.5], [6.52, 11.37, 16.52], [7.56, 8.33, 18.34], [3.3, 9.11, 18.36], [7.55, 6.07, 18.36], [3.33, 11.41, 18.39], [6.56, 11.35, 20.19], [6.58, 9.04, 20.34], [4.38, 6.14, 20.2], [4.36, 8.38, 20.26], [3.33, 11.36, 22.08], [1.31, 5.92, 22.16], [3.29, 9.1, 22.14], [7.6, 8.29, 22.28], [4.4, 8.37, 23.96], [4.11, 6.25, 23.39], [6.56, 9.1, 24.18], [6.48, 11.32, 24.08], [6.12, 10.71, 43.56], [8.03, 11.38, 43.58], [8.03, 11.38, 41.47], [6.12, 10.7, 41.45], [3.52, 12.05, 39.37], [8.03, 11.38, 39.35], [8.03, 11.38, 37.26], [2.3, 9.35, 37.26], [6.12, 10.7, 35.15], [8.03, 11.38, 35.15], [8.03, 11.38, 33.05], [5.08, 1.26, 33.05], [6.12, 10.71, 30.94], [8.03, 11.36, 30.96], [8.03, 11.37, 28.83], [6.14, 10.66, 28.84], [6.09, 10.89, 26.6], [8.05, 11.36, 26.79], [5.08, 1.26, 43.56], [0.56, 1.93, 43.58], [0.56, 1.93, 41.47], [5.07, 1.26, 41.45], [2.47, 2.61, 39.37], [0.56, 1.93, 39.35], [0.57, 1.93, 37.26], [3.52, 12.05, 37.26], [5.08, 1.26, 35.15], [0.57, 1.93, 35.15], [0.57, 1.93, 33.05], [6.29, 3.96, 33.05], [5.08, 1.26, 30.94], [0.56, 1.93, 30.97], [0.56, 1.93, 28.87], [5.07, 1.25, 28.89], [5.07, 1.28, 26.74], [0.57, 1.91, 26.82], [3.52, 12.05, 43.56], [3.17, 0.58, 43.58], [3.17, 0.58, 41.47], [3.52, 12.05, 41.45], [5.08, 1.26, 39.37], [3.17, 0.58, 39.35], [3.17, 0.58, 37.26], [6.12, 10.7, 37.26], [3.52, 12.05, 35.15], [3.17, 0.58, 35.15], [3.17, 0.58, 33.05], [2.47, 2.61, 33.05], [3.52, 12.05, 30.94], [3.17, 0.57, 30.97], [3.17, 0.59, 28.86], [3.52, 12.04, 28.89], [3.51, 12.08, 26.77], [3.15, 0.65, 26.81], [6.29, 3.96, 43.56], [1.78, 4.63, 43.58], [1.78, 4.63, 41.47], [6.29, 3.96, 41.45], [3.69, 5.31, 39.37], [1.78, 4.63, 39.35], [1.78, 4.63, 37.26], [2.47, 2.61, 37.26], [6.29, 3.96, 35.15], [1.78, 4.63, 35.15], [1.78, 4.63, 33.05], [7.51, 6.66, 33.05], [6.28, 3.97, 30.94], [1.78, 4.65, 30.96], [1.77, 4.64, 28.85], [6.28, 3.97, 28.88], [6.29, 3.91, 26.72], [1.76, 4.57, 26.85], [2.47, 2.61, 43.56], [4.38, 3.28, 43.58], [4.38, 3.28, 41.47], [2.47, 2.61, 41.45], [6.29, 3.96, 39.37], [4.38, 3.28, 39.35], [4.38, 3.28, 37.26], [5.08, 1.26, 37.26], [2.47, 2.61, 35.15], [4.38, 3.28, 35.15], [4.38, 3.28, 33.05], [3.69, 5.31, 33.05], [2.47, 2.61, 30.95], [4.38, 3.29, 30.97], [4.38, 3.29, 28.85], [2.47, 2.61, 28.91], [2.47, 2.6, 26.81], [4.37, 3.28, 26.76], [7.51, 6.66, 43.56], [2.99, 7.33, 43.58], [2.99, 7.33, 41.47], [7.5, 6.66, 41.45], [4.9, 8.01, 39.37], [2.99, 7.33, 39.35], [3.0, 7.33, 37.26], [3.69, 5.31, 37.26], [7.51, 6.66, 35.15], [3.0, 7.33, 35.15], [3.0, 7.33, 33.05], [2.3, 9.35, 33.05], [7.51, 6.65, 30.93], [2.99, 7.34, 30.94], [2.99, 7.32, 28.77], [7.48, 6.7, 28.83], [7.54, 6.52, 26.54], [2.95, 7.33, 26.74], [3.69, 5.31, 43.56], [5.6, 5.98, 43.58], [5.6, 5.98, 41.47], [3.69, 5.31, 41.45], [7.51, 6.66, 39.37], [5.6, 5.98, 39.35], [5.6, 5.98, 37.26], [6.29, 3.96, 37.26], [3.69, 5.31, 35.15], [5.6, 5.98, 35.15], [5.6, 5.98, 33.05], [4.9, 8.0, 33.05], [3.69, 5.31, 30.93], [5.6, 6.0, 30.96], [5.6, 5.99, 28.77], [3.69, 5.32, 28.86], [3.68, 5.26, 26.67], [5.6, 5.99, 26.68], [2.3, 9.36, 43.56], [4.21, 10.03, 43.58], [4.21, 10.03, 41.47], [2.3, 9.35, 41.45], [6.12, 10.7, 39.37], [4.21, 10.03, 39.35], [4.21, 10.03, 37.26], [4.9, 8.0, 37.26], [2.3, 9.35, 35.15], [4.21, 10.03, 35.15], [4.21, 10.03, 33.05], [3.52, 12.05, 33.05], [2.31, 9.35, 30.93], [4.21, 10.01, 30.95], [4.22, 10.02, 28.79], [2.27, 9.33, 28.8], [2.34, 9.37, 26.65], [4.25, 10.05, 26.74], [4.9, 8.01, 43.56], [6.81, 8.68, 43.58], [6.81, 8.68, 41.47], [4.9, 8.01, 41.45], [2.3, 9.36, 39.37], [6.81, 8.68, 39.35], [6.81, 8.68, 37.26], [7.51, 6.66, 37.26], [4.9, 8.0, 35.15], [6.81, 8.68, 35.15], [6.81, 8.68, 33.05], [6.12, 10.7, 33.05], [4.9, 8.0, 30.93], [6.81, 8.68, 30.97], [6.81, 8.68, 28.94], [4.94, 8.02, 28.78], [4.85, 7.99, 26.57], [6.88, 8.66, 25.91]], "relaxed_positions_A": [[5.42, 5.33, 6.82], [2.86, 0.17, 7.73], [5.09, 3.42, 7.74], [3.22, 2.35, 7.2], [6.46, 2.18, 9.0], [2.45, 11.91, 8.84], [2.13, 3.02, 9.03], [2.25, 5.28, 9.1], [3.21, 2.27, 10.89], [5.38, 3.02, 10.85], [3.23, 0.01, 10.89], [5.44, 5.32, 10.92], [2.21, 5.33, 12.74], [2.17, 3.04, 12.76], [6.42, 0.0, 12.76], [6.43, 2.26, 12.79], [5.39, 5.29, 14.61], [3.21, 0.0, 14.63], [5.38, 3.04, 14.63], [3.25, 2.3, 14.65], [6.46, 2.3, 16.47], [6.42, 0.0, 16.5], [2.17, 3.04, 16.5], [2.18, 5.29, 16.52], [3.22, 2.26, 18.34], [5.38, 3.04, 18.36], [3.21, 0.0, 18.36], [5.42, 5.33, 18.39], [2.24, 5.32, 20.18], [2.15, 3.02, 20.26], [2.26, 12.11, 20.23], [6.41, 2.23, 20.21], [5.48, 5.28, 21.98], [5.53, 11.96, 22.15], [5.3, 3.02, 22.02], [3.23, 2.17, 22.09], [6.4, 2.4, 23.87], [6.03, 0.18, 23.49], [1.8, 3.47, 23.17], [2.19, 5.36, 24.15], [3.34, 11.4, 6.82], [7.2, 6.25, 7.73], [3.01, 9.49, 7.74], [7.56, 8.42, 7.2], [4.37, 8.26, 9.0], [4.53, 5.83, 8.84], [6.47, 9.09, 9.03], [6.59, 11.36, 9.1], [7.55, 8.34, 10.89], [3.3, 9.09, 10.85], [1.15, 6.08, 10.89], [3.36, 11.4, 10.92], [6.54, 11.41, 12.74], [6.51, 9.11, 12.76], [4.34, 6.07, 12.76], [4.35, 8.33, 12.79], [3.31, 11.37, 14.61], [7.55, 6.07, 14.63], [3.3, 9.11, 14.63], [7.58, 8.37, 14.65], [4.37, 8.37, 16.47], [4.34, 6.07, 16.5], [6.51, 9.11, 16.5], [6.52, 11.37, 16.52], [7.56, 8.33, 18.34], [3.3, 9.11, 18.36], [7.55, 6.07, 18.36], [3.33, 11.41, 18.39], [6.55, 11.36, 20.19], [6.56, 9.05, 20.34], [4.36, 6.12, 20.2], [4.34, 8.37, 20.27], [3.32, 11.35, 22.08], [1.29, 5.98, 22.17], [3.29, 9.08, 22.16], [7.58, 8.31, 22.28], [4.38, 8.33, 23.96], [4.08, 6.18, 23.41], [6.52, 9.09, 24.22], [6.43, 11.31, 24.1], [6.12, 10.72, 43.65], [8.02, 11.39, 43.66], [8.02, 11.39, 41.55], [6.11, 10.72, 41.53], [3.51, 12.07, 39.45], [8.02, 11.39, 39.43], [8.03, 11.39, 37.34], [2.3, 9.37, 37.34], [6.12, 10.72, 35.24], [8.03, 11.39, 35.24], [8.03, 11.39, 33.13], [5.07, 1.27, 33.13], [6.11, 10.72, 31.02], [8.03, 11.37, 31.02], [8.02, 11.38, 28.89], [6.14, 10.68, 28.88], [6.08, 10.9, 26.67], [8.04, 11.37, 26.83], [5.07, 1.27, 43.65], [0.56, 1.95, 43.66], [0.56, 1.95, 41.55], [5.07, 1.27, 41.53], [2.47, 2.62, 39.45], [0.56, 1.95, 39.43], [0.56, 1.95, 37.34], [3.51, 12.07, 37.34], [5.07, 1.27, 35.24], [0.56, 1.95, 35.24], [0.56, 1.95, 33.13], [6.29, 3.97, 33.13], [5.08, 1.27, 31.02], [0.56, 1.94, 31.04], [0.56, 1.94, 28.93], [5.07, 1.27, 28.94], [5.07, 1.3, 26.81], [0.57, 1.93, 26.86], [3.51, 12.07, 43.65], [3.16, 0.6, 43.66], [3.16, 0.6, 41.55], [3.51, 12.07, 41.53], [5.07, 1.27, 39.45], [3.16, 0.6, 39.43], [3.17, 0.6, 37.34], [6.12, 10.72, 37.34], [3.51, 12.07, 35.24], [3.17, 0.6, 35.24], [3.17, 0.6, 33.13], [2.47, 2.62, 33.13], [3.51, 12.06, 31.02], [3.17, 0.58, 31.03], [3.17, 0.6, 28.93], [3.52, 12.05, 28.94], [3.51, 12.1, 26.84], [3.15, 0.66, 26.86], [6.29, 3.97, 43.65], [1.78, 4.64, 43.66], [1.78, 4.65, 41.55], [6.29, 3.97, 41.53], [3.69, 5.32, 39.45], [1.78, 4.64, 39.43], [1.78, 4.64, 37.34], [2.47, 2.62, 37.34], [6.29, 3.97, 35.24], [1.78, 4.64, 35.24], [1.78, 4.64, 33.13], [7.5, 6.67, 33.13], [6.28, 3.98, 31.02], [1.77, 4.66, 31.03], [1.77, 4.65, 28.92], [6.28, 3.98, 28.94], [6.29, 3.93, 26.81], [1.77, 4.59, 26.9], [2.47, 2.62, 43.65], [4.38, 3.3, 43.66], [4.38, 3.3, 41.55], [2.47, 2.62, 41.53], [6.29, 3.97, 39.45], [4.38, 3.29, 39.43], [4.38, 3.29, 37.34], [5.07, 1.27, 37.34], [2.47, 2.62, 35.24], [4.38, 3.29, 35.24], [4.38, 3.29, 33.13], [3.69, 5.32, 33.13], [2.47, 2.62, 31.03], [4.38, 3.3, 31.04], [4.38, 3.3, 28.92], [2.47, 2.62, 28.97], [2.47, 2.62, 26.89], [4.38, 3.3, 26.82], [7.5, 6.67, 43.65], [2.99, 7.34, 43.66], [2.99, 7.34, 41.55], [7.5, 6.67, 41.53], [4.9, 8.02, 39.45], [2.99, 7.34, 39.43], [2.99, 7.34, 37.34], [3.69, 5.32, 37.34], [7.5, 6.67, 35.24], [2.99, 7.34, 35.24], [2.99, 7.34, 33.13], [2.3, 9.37, 33.13], [7.51, 6.66, 31.02], [2.99, 7.35, 31.0], [2.99, 7.34, 28.85], [7.48, 6.72, 28.87], [7.54, 6.54, 26.65], [2.95, 7.34, 26.8], [3.69, 5.32, 43.65], [5.59, 5.99, 43.66], [5.59, 6.0, 41.55], [3.68, 5.32, 41.53], [7.5, 6.67, 39.45], [5.59, 5.99, 39.43], [5.6, 5.99, 37.34], [6.29, 3.97, 37.34], [3.69, 5.32, 35.24], [5.6, 5.99, 35.24], [5.6, 5.99, 33.13], [4.9, 8.02, 33.13], [3.69, 5.32, 31.01], [5.59, 6.01, 31.02], [5.6, 6.0, 28.86], [3.69, 5.33, 28.92], [3.69, 5.28, 26.78], [5.6, 6.01, 26.74], [2.3, 9.37, 43.65], [4.21, 10.04, 43.66], [4.21, 10.04, 41.55], [2.3, 9.37, 41.53], [6.12, 10.72, 39.45], [4.21, 10.04, 39.43], [4.21, 10.04, 37.34], [4.9, 8.02, 37.34], [2.3, 9.37, 35.24], [4.21, 10.04, 35.24], [4.21, 10.04, 33.13], [3.51, 12.07, 33.13], [2.31, 9.37, 31.02], [4.21, 10.02, 31.0], [4.22, 10.03, 28.86], [2.27, 9.34, 28.85], [2.35, 9.38, 26.71], [4.25, 10.05, 26.79], [4.9, 8.02, 43.65], [6.81, 8.69, 43.66], [6.81, 8.69, 41.55], [4.9, 8.02, 41.53], [2.3, 9.37, 39.45], [6.81, 8.69, 39.43], [6.81, 8.69, 37.34], [7.5, 6.67, 37.34], [4.9, 8.02, 35.24], [6.81, 8.69, 35.24], [6.81, 8.69, 33.13], [6.12, 10.72, 33.13], [4.89, 8.01, 31.02], [6.81, 8.69, 31.04], [6.81, 8.69, 29.03], [4.94, 8.03, 28.83], [4.84, 7.99, 26.67], [6.88, 8.66, 25.92]], "largest_force_eV_per_A": 0.068}, "run_times": ["structure search with the learned potential PET-MAD and D3 (242 atoms): 382 s on 16 vCPUs (AMD EPYC).", "r²SCAN+rVV10 potentials and edges of a bulk crystal in our DFT code, 2 runs (2 to 8 atoms): 6 s each on 16 vCPUs (AMD EPYC, Intel Xeon).", "HSE06 band edges of a bulk crystal in our DFT code, 2 runs (2 to 8 atoms): 4 to 15 s each on 16 vCPUs (AMD EPYC).", "r²SCAN+rVV10 relaxation of a slab in our DFT code, 3 runs (80 to 242 atoms): 102 to 2,422 s each on 16 vCPUs (AMD EPYC).", "r²SCAN+rVV10 single point of a slab in our DFT code, 3 runs (80 to 242 atoms): 39 to 437 s each on 16 vCPUs (AMD EPYC, Intel Xeon)."]}